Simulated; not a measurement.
{"material": "P-3m1 GeSb₄Te₇(0001) on I-42m Ag₂ZnSnS₄(110)", "family": "junctions of semiconductors and insulators", "design": {"substrate": "Ag2ZnSnS4", "film": "GeSb4Te7", "fit": 1}, "method": "Our DFT code. r²SCAN+rVV10 with PAW at 480 eV and a dipole correction, on two stoichiometric slabs that meet at one interface, in vacuum. A metal's slab is about 12 Å thick, and another's about 18 to 22 Å, or less in the densest crystals. The learned potential PET-MAD, with D3, thins the strained film, relaxes each slab's far face, and searches the placings of a few stored endings. It moves a magnetic metal, and some other magnets, only as a whole, and those thin as a usual metal does. For up to three pairs of endings, DFT then relaxes up to 6 Å on each side of the interface, with the rest of the film rigid, and the same atoms of each slab alone. The values are those of the pair with the highest work of separation less the cost of its two cuts, which is the potential's less what the bare slabs gain in DFT. Band edges are the unstrained bulk crystals' in HSE06, plus spin–orbit shifts from r²SCAN in VASP where an element is as heavy as Cu (in a magnet, only with Se, Br, Te or I). They are lined up by the atoms' potentials in each slab's middle, and followed to the interface along any field there. Where a metal's carriers enter r²SCAN's own bands, they are read just behind the relaxed atoms. The crystals were relaxed once beforehand in VASP's r²SCAN+rVV10, and PET-MAD ranked their faces.", "check_against_measurements": {"summary": "The valence offsets were compared with published measurements on 103 pairs, whatever face was measured, and the conduction offsets on 40, many of them derived from measured gaps. They were 0.91 and 0.93 eV off (root mean square). Half of the valence offsets were within 0.38 eV, but 19 missed by over 1 eV, and the worst by 3.9 eV. Sorted afterwards, those with a face that is said to be made neutral by a partly filled plane, or with a warning of a field, did no better than predicting no change, and those with a gap of over 6 eV were about 1.2 eV off. The work and the dipole are unchecked. About a fifth of the library was added after this comparison: most of its magnets, ordered alloys and semimetals, every crystal of over 24 atoms, and those with Pr, Nd or a noble gas.", "properties": {"valence offset": {"bar": "missed, with a mean error in a change of 0.92 eV, against a bar of 0.35 and 1.76 for predicting no change", "least_change_taken_as_resolved": "0.95 eV"}, "conduction offset": {"bar": "missed, with a mean error in a change of 0.70 eV, against a bar of 0.35 and 1.42 for predicting no change", "least_change_taken_as_resolved": "0.95 eV"}}}, "known_limit": "Our DFT code often warns that a k-mesh, which is shifted off Γ, lacks the crystal's symmetry. For 107 bulk crystals with that warning, the HSE06 gaps were within 0.1 eV of VASP's. Its effect on the slabs is untested.", "no_result": "The band edges of bulk GeSb₄Te₇ couldn't be calculated, so no DFT was run on the interface. The electrons did not reach self-consistency.", "run_times": ["structure search with the learned potential PET-MAD and D3 (84 atoms): 196 s on 16 vCPUs (AMD EPYC).", "r²SCAN+rVV10 potentials and edges of a bulk crystal in our DFT code, 2 runs (8 to 12 atoms): 5 to 17 s each on 16 vCPUs (AMD EPYC).", "HSE06 band edges of a bulk crystal in our DFT code, 2 runs (8 to 12 atoms): 12 to 36 s each on 16 vCPUs (AMD EPYC)."]}